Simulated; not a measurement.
{"formula": "CsLi3Y2S5", "space_group": "Cmcm", "property": "effective masses", "method": {"name": "r²SCAN without spin–orbit coupling or phonons, as the bare bands' conductivity masses, averaged over each edge's carriers at 300 K", "program": "The DFT code and BoltzTraP2 26.3.1", "known_error": "In our tests against HSE06 with spin–orbit coupling, r²SCAN's mean masses were 8% off for the electrons of 12 semiconductors and 13% off for the holes of nine, which were mostly too light."}, "notes": ["A carrier's mass is the harmonic mean over directions.", "The distance to the next band is the least at one k-point, among the states within 0.1 eV of the edge.", "Coordinates of k are in the reciprocal axes of the conventional cell.", "The remaining notes are on the crystal's structure and ground state.", "The gap in r²SCAN is typically 20 to 30% too narrow, by our tests."], "values": {"electron_mass_mₑ": 0.8, "electron_masses_by_direction_mₑ": {"along a": 0.33, "along c": 2.3, "along b": 3.9}, "electron_density_of_states_mass_mₑ": 1.3, "effective_density_of_conduction_states_at_300_K_per_cm3": 3.9e+19, "conduction_bottom_at": "zone-boundary point k = (0, 1, 0)", "distance_to_the_next_conduction_band_eV": 0.0, "hole_mass_mₑ": 1.1, "hole_masses_by_direction_mₑ": {"along c": 0.6, "along a": 1.5, "along b": 3.2}, "hole_density_of_states_mass_mₑ": 1.7, "effective_density_of_valence_states_at_300_K_per_cm3": 5.4e+19, "valence_top_at": "Γ", "distance_to_the_next_valence_band_eV": 0.0}, "structure": {"cell": {"a": 4.019, "b": 14.683, "c": 16.92}, "sites": [["Cs", "4c", 0, 0.071, 0.25], ["Li", "4c", 0, 0.3597, 0.25], ["Li", "8f", 0, 0.4207, 0.5426], ["Y", "8f", 0, 0.194, 0.5942], ["S", "4c", 0, 0.7723, 0.25], ["S", "8f", 0, 0.176, 0.0674], ["S", "8f", 0, 0.4306, 0.1088]], "relaxed_in": "r²SCAN", "starting_structure": "a guess, made by putting other elements into another crystal's structure, and relaxing or resizing it with learned potentials"}, "ground_state": {"method": "r²SCAN", "program": "dft", "energy_above_hull_meV_per_atom": 0, "magnetic_order": "none"}, "run_times": {"this_property": ["r²SCAN single point with band energies, 5 runs (22 atoms, 20 k-points): from 15 s (bands at 40 k-points) to 71 s (bands at 320 k-points) on 16 vCPUs (Intel Xeon), summing to 3.7 min.", "r²SCAN single point with band energies (22 atoms, 20 k-points, bands at 12 k-points): 27 s on 4 vCPUs (Intel Xeon).", "BoltzTraP2, band interpolation and Boltzmann transport (22 atoms, 11 bands, 402 irreducible k-points): 24 s on 4 vCPUs (AMD EPYC).", "Together these used 62 vCPU-minutes."]}}